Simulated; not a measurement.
{"series": "Pairs of an interstitial F with a defect on a site of Si in 4H-SiC, at the charge 0", "what_changes": "the partner", "about": "These values are gathered from the members' own records, and the series may have further members that aren't given here. A pair of members is compared in the methods that have both. The methods disagree on it if two put it in opposite orders, each by more than any stated margin, and it's otherwise too close to tell if one is within that margin. Signs are counted likewise. A percentage is null where the mean size is within the margin. Agreement between methods doesn't show that they're right.", "quantities": [{"quantity": "the relaxation volume, in Å³", "methods_and_checks": ["Plane-wave PAW DFT, from supercells' stresses, with each method on its own lattice. Against measurements, and as a share of their mean size, HSE06 missed the volumes of 12 dopants in Si, Ge, GaAs and diamond by 20% on average, the pressure shifts of 16 levels in Si, Ge, GaAs and InP by 19%, and the traceless dipoles of 6 defects in Si and diamond by 26%, with every clear sign right. Most of those levels' shifts are largely the band's own. No other host was checked, and so no oxide or nitride."], "members": [{"member": "Al on a site of Si", "HSE06": 12.6, "DD-r²SCAN": 12.6, "r²SCAN": 12.8}, {"member": "As on a site of Si", "HSE06": 10.3, "DD-r²SCAN": 10.4, "r²SCAN": 10.8}, {"member": "B on a site of Si", "HSE06": 3.9, "DD-r²SCAN": 4.0, "r²SCAN": 4.1}, {"member": "Be on a site of Si", "HSE06": 8.8, "DD-r²SCAN": 8.9, "r²SCAN": 9.0}, {"member": "Ga on a site of Si", "HSE06": 14.2, "DD-r²SCAN": 14.1, "r²SCAN": 14.3}, {"member": "Mg on a site of Si", "HSE06": 15.3, "DD-r²SCAN": 15.2, "r²SCAN": 15.5, "HSEsol": 14.9}, {"member": "P on a site of Si", "HSE06": 6.0, "DD-r²SCAN": 6.1, "r²SCAN": 6.4}, {"member": "Sc on a site of Si", "HSE06": 19.6, "DD-r²SCAN": 19.7, "r²SCAN": 19.8}, {"member": "a vacancy of Si", "HSE06": 7.4, "DD-r²SCAN": 7.3, "r²SCAN": 7.2}, {"member": "vanadium on a site of Si", "HSE06": 10.2, "DD-r²SCAN": 10.4, "r²SCAN": 10.7}], "agreement": {"margin": 0.7, "all methods": {"on_each_member's_sign": {"agree": 10, "disagree": 0}, "on_each_pair's_order": {"agree": 44, "disagree": 0, "too_close_to_tell": 1}}, "DD-r²SCAN against HSE06": {"on_each_member's_sign": {"agree": 10, "disagree": 0}, "on_each_pair's_order": {"agree": 44, "disagree": 0, "too_close_to_tell": 1}, "mean_difference": 0.04, "mean_absolute_difference_as_percent_of_the_mean_size": 0.9, "mean_absolute_difference_in_changes_between_members_as_percent_of_their_mean_size": 2.1}, "r²SCAN against HSE06": {"on_each_member's_sign": {"agree": 10, "disagree": 0}, "on_each_pair's_order": {"agree": 44, "disagree": 0, "too_close_to_tell": 1}, "mean_difference": 0.23, "mean_absolute_difference_as_percent_of_the_mean_size": 2.5, "mean_absolute_difference_in_changes_between_members_as_percent_of_their_mean_size": 4.0}}}]}